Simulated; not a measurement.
{"material": "P-3m1 SrMg₂Sb₂(0001) on R-3m RbTmS₂(0001)", "family": "junctions of semiconductors and insulators", "design": {"substrate": "RbTmS2", "film": "SrMg2Sb2", "fit": 1}, "method": "One abrupt interface between two stoichiometric slabs in vacuum, at 0 K, with the film strained to the substrate. Indices are on the axes of each space group's standard setting. Each crystal was relaxed beforehand in r²SCAN+rVV10 in VASP. The learned potential PET-MAD ranked its faces and endings, and with D3 chose the arrangement, and but for magnetic metals and some other magnets set the film's thinning and inner displacements and each slab's far face, which DFT holds as they are. r²SCAN+rVV10 in our DFT code (PAW, 480 eV, dipole correction) relaxed up to 6 Å on each side of the interface, and the same atoms of each slab alone, for up to three pairs of endings. The values are those of the pair with the highest work of separation less the cost of its two cuts, which is the potential's less what the bare slabs gain in DFT. Band edges are those of the unstrained bulk crystals in HSE06, plus any spin–orbit shift from r²SCAN in VASP, lined up by the atoms' potentials in each slab's middle, and followed to the interface along any field there.", "check_against_measurements": {"summary": "The valence offsets were compared with published measurements on 103 pairs, whatever face was measured, and the conduction offsets on 40, many of them derived from measured gaps. They were 0.91 and 0.93 eV off (root mean square). Half of the valence offsets were within 0.38 eV, but 19 missed by over 1 eV, and the worst by 3.9 eV. Sorted afterwards, those with a face that is said to be made neutral by a partly filled plane, or with a warning of a field, did no better than predicting no change, and those with a gap of over 6 eV were about 1.2 eV off. The work and the dipole are unchecked. About a fifth of the library was added after this comparison: most of its magnets, ordered alloys and semimetals, every crystal of over 24 atoms, and those with Pr, Nd or a noble gas.", "properties": {"valence offset": {"bar": "missed, with a mean error in a change of 0.92 eV, against a bar of 0.35 and 1.76 for predicting no change", "least_change_taken_as_resolved": "0.95 eV"}, "conduction offset": {"bar": "missed, with a mean error in a change of 0.70 eV, against a bar of 0.35 and 1.42 for predicting no change", "least_change_taken_as_resolved": "0.95 eV"}}}, "known_limit": "Where our DFT code holds a lanthanide's 4f shell in the core, it uses pslibrary's PAW files with an added f projector. That projector was set by agreement with VASP, so a repeat in VASP isn't wholly independent.", "warnings": ["The 4f electrons of Tm are held in the core, as for a trivalent atom, by pslibrary's PAW files with an added f projector that was set by agreement with VASP.", "Nothing tests how far the two crystals would react in time, or whether this interface could be grown. Other faces, endings or oxygen contents can give very different values."], "caution": "Some of these results are doubtful; see the notes after them.", "substrate": {"formula": "RbTmS2", "space_group": "R-3m", "lattice_lengths_A": [3.982, 3.982, 22.815], "face": "(0001)", "cells_in_the_ending": 2, "outer_planes_before_relaxing": "Rb, S₂ at 2.3 Å", "on_the_relaxed_bare_face": "each element's outermost atom lies at a depth of 0.0 Å for Rb, 2.0 Å for S and 3.5 Å for Tm", "hse06_gap_eV": 3.18, "r2scan_rvv10_gap_without_spin_orbit_coupling_eV": 2.65, "spin_orbit_coupling_included": true, "bare_ionisation_energy_eV": 1.99, "bare_electron_affinity_eV": -1.2}, "film": {"formula": "SrMg2Sb2", "space_group": "P-3m1", "lattice_lengths_A": [4.714, 4.714, 7.824], "face": "(0001)", "cells_in_the_ending": 1, "outer_planes_before_relaxing": "Mg, Sb at 0.9 Å, Sr at 2.9 Å", "on_the_relaxed_bare_face": "each element's outermost atom lies at a depth of 0.0 Å for Mg, 0.6 Å for Sb and 2.8 Å for Sr", "note": "The lattice lengths are the unstrained crystal's, and the bare levels the strained film's.", "hse06_gap_eV": 1.29, "r2scan_rvv10_gap_without_spin_orbit_coupling_eV": 1.3, "spin_orbit_coupling_included": true, "bare_ionisation_energy_eV": 3.76, "bare_electron_affinity_eV": 2.46}, "fit": "3 cells of SrMg₂Sb₂(0001) on 4 of RbTmS₂(0001), with [01-10] along [1-210], in 54.9 Å² and 93 atoms; the film is strained by −2.5% and −2.5% in the plane and +1.5% along its normal", "values": {"valence_offset_eV": -0.93, "conduction_offset_eV": -2.82, "work_of_separation_J_per_m2": 0.18, "shortest_distance_across_A": 3.66, "interface_dipole_eV": 0.84, "alignment": "staggered (type II), with the lower conduction edge in SrMg₂Sb₂ and the higher valence edge in RbTmS₂"}, "standard_errors": {}, "definitions": {"valence_offset_eV": "The film's valence edge less the substrate's.", "conduction_offset_eV": "The film's conduction edge less the substrate's.", "work_of_separation_J_per_m2": "The energy to part the interface into two relaxed slabs, with the film still strained.", "shortest_distance_across_A": "The shortest distance between an atom of the substrate and one of the film.", "interface_dipole_eV": "How far joining raises the film's levels against the substrate's, from where a common vacuum level puts them."}, "search": ["the learned potential PET-MAD, with D3's dispersion, relaxed 32 placings, and has a work of separation of 0.23 J/m² for this one", "RbTmS₂(0001) is made neutral by a partly filled outer plane, and ends, before relaxing and in 2 cells of its face, in Rb, S₂ at 2.3 Å", "SrMg₂Sb₂ ends, before relaxing and in one cell of its face, in Mg, Sb at 0.9 Å, Sr at 2.9 Å", "the potential has no spin, and was given Y in place of Tm"], "other_endings": [], "bonding": "shortest distance across 3.66 Å (Mg–Rb, the film's atom first); contacts within 1.17 times their covalent radii and 0.7 Å of both atoms' shortest: Mg–Rb 7.3 per nm² at 3.66–4.05 Å, Sb–Rb 3.6 per nm² at 3.88–3.97 Å", "structure": {"cell_A": [[-7.963, 0.0, 0.0], [3.982, -6.897, 0.0], [0.0, 0.0, 60.48]], "symbols": "Rb S S Tm Tm S S Rb Rb S S Tm Tm S S Rb Rb S S Tm Tm S S Rb Rb S S Tm Tm S S Rb Rb S S Tm Tm S S Rb Rb S S Tm Tm S S Rb Mg Sb Sr Sb Mg Mg Sb Sr Sb Mg Mg Sb Sr Sb Mg Mg Sb Sr Sb Mg Mg Sb Sr Sb Mg Mg Sb Sr Sb Mg Mg Sb Sr Sb Mg Mg Sb Sr Sb Mg Mg Sb Sr Sb Mg", "substrate_atoms": 48, "positions_from_the_learned_potential_A": [[-2.01, -3.46, 6.94], [-3.98, -4.6, 9.03], [-2.0, -1.15, 9.01], [0.01, -2.29, 10.49], [-4.0, -2.31, 10.53], [-1.98, -3.44, 12.02], [-0.01, -0.01, 12.02], [-1.99, -1.15, 14.34], [-3.98, -4.6, 14.34], [-3.98, -2.3, 16.69], [0.0, -2.3, 16.69], [0.0, -0.0, 18.14], [-1.99, -3.45, 18.14], [-1.99, -1.15, 19.6], [-3.98, -4.6, 19.6], [-0.0, -2.3, 21.95], [-3.98, -2.3, 21.95], [-2.0, -3.44, 24.23], [-5.97, -3.43, 24.22], [-3.99, -4.6, 25.77], [-1.98, -1.14, 25.76], [-0.0, -2.3, 27.24], [-4.0, -2.28, 27.23], [-2.06, -3.44, 29.31], [-4.0, -0.01, 6.94], [-5.98, -1.15, 9.03], [-0.01, -4.6, 9.01], [2.0, -5.74, 10.49], [-2.01, -5.76, 10.53], [0.01, -6.89, 12.02], [1.98, -3.45, 12.02], [-0.0, -4.6, 14.34], [-5.97, -1.15, 14.34], [-1.99, -5.75, 16.69], [1.99, -5.75, 16.69], [1.99, -3.45, 18.14], [-3.98, -0.0, 18.14], [-0.0, -4.6, 19.6], [-5.97, -1.15, 19.6], [1.99, -5.75, 21.95], [-1.99, -5.75, 21.95], [-0.02, -6.89, 24.23], [-3.98, -6.88, 24.23], [-6.0, -1.15, 25.78], [0.02, -4.58, 25.76], [2.01, -5.72, 27.22], [-1.99, -5.74, 27.25], [0.08, -6.85, 29.32], [-0.64, -3.83, 53.54], [-1.97, -1.54, 52.9], [-3.29, -3.83, 50.77], [-0.64, -3.83, 48.73], [-1.97, -1.53, 47.8], [-0.64, -3.83, 45.81], [-1.97, -1.53, 44.89], [-3.3, -3.83, 42.84], [-0.64, -3.83, 40.78], [-1.97, -1.53, 39.86], [-0.64, -3.83, 37.87], [-1.97, -1.53, 36.94], [-3.33, -3.84, 34.96], [-0.6, -3.86, 32.74], [-1.94, -1.52, 32.47], [3.34, -6.13, 53.54], [2.01, -3.83, 52.9], [0.69, -6.13, 50.77], [3.34, -6.13, 48.73], [2.01, -3.83, 47.8], [3.34, -6.13, 45.81], [2.01, -3.83, 44.89], [0.68, -6.13, 42.84], [3.34, -6.13, 40.78], [2.01, -3.83, 39.86], [3.34, -6.13, 37.87], [2.01, -3.83, 36.94], [0.69, -6.1, 34.96], [3.27, -6.04, 32.74], [1.99, -3.79, 31.83], [-4.63, -1.53, 53.54], [-1.97, -6.13, 52.9], [0.69, -1.54, 50.77], [-4.62, -1.53, 48.73], [-1.97, -6.13, 47.8], [-4.63, -1.53, 45.81], [-1.97, -6.13, 44.89], [0.68, -1.53, 42.84], [-4.62, -1.53, 40.78], [-1.97, -6.13, 39.86], [-4.63, -1.53, 37.87], [-1.97, -6.13, 36.94], [0.71, -1.56, 34.96], [-4.64, -1.57, 32.73], [-2.03, -6.15, 32.35]], "relaxed_positions_A": [[-2.01, -3.46, 6.94], [-3.98, -4.6, 9.03], [-2.0, -1.15, 9.01], [0.01, -2.29, 10.49], [-4.0, -2.31, 10.53], [-1.98, -3.44, 12.02], [-0.01, -0.01, 12.02], [-1.99, -1.15, 14.34], [-3.98, -4.6, 14.34], [-3.98, -2.3, 16.69], [0.0, -2.3, 16.69], [0.0, 0.0, 18.14], [-1.99, -3.45, 18.14], [-1.99, -1.15, 19.6], [-3.98, -4.6, 19.6], [0.0, -2.3, 21.95], [-3.98, -2.3, 21.95], [-1.99, -3.44, 24.3], [-5.97, -3.44, 24.29], [-4.0, -4.6, 25.75], [-1.97, -1.13, 25.74], [-0.0, -2.29, 27.21], [-4.0, -2.29, 27.19], [-2.05, -3.47, 29.2], [-4.0, -0.01, 6.94], [-5.98, -1.15, 9.03], [-0.01, -4.6, 9.01], [2.0, -5.74, 10.49], [-2.01, -5.76, 10.53], [0.01, -6.89, 12.02], [1.98, -3.45, 12.02], [0.0, -4.6, 14.34], [-5.97, -1.15, 14.34], [-1.99, -5.75, 16.69], [1.99, -5.75, 16.69], [1.99, -3.45, 18.14], [-3.98, 0.0, 18.14], [0.0, -4.6, 19.6], [-5.97, -1.15, 19.6], [1.99, -5.75, 21.95], [-1.99, -5.75, 21.95], [-0.01, -6.89, 24.3], [-3.98, -6.89, 24.29], [-6.0, -1.16, 25.76], [0.02, -4.58, 25.74], [2.01, -5.72, 27.2], [-1.99, -5.75, 27.2], [0.07, -6.87, 29.21], [-0.65, -3.84, 53.58], [-1.98, -1.54, 52.94], [-3.3, -3.84, 50.81], [-0.65, -3.84, 48.77], [-1.98, -1.54, 47.84], [-0.65, -3.84, 45.86], [-1.98, -1.54, 44.93], [-3.31, -3.84, 42.88], [-0.65, -3.84, 40.83], [-1.98, -1.54, 39.9], [-0.65, -3.84, 37.91], [-1.98, -1.54, 36.99], [-3.32, -3.84, 34.94], [-0.62, -3.87, 32.78], [-1.93, -1.52, 32.3], [3.33, -6.14, 53.58], [2.0, -3.84, 52.94], [0.68, -6.14, 50.81], [3.33, -6.14, 48.77], [2.0, -3.84, 47.84], [3.33, -6.14, 45.86], [2.0, -3.84, 44.93], [0.68, -6.14, 42.88], [3.33, -6.14, 40.83], [2.0, -3.84, 39.9], [3.33, -6.14, 37.91], [2.0, -3.84, 36.99], [0.67, -6.12, 34.95], [3.29, -6.08, 32.84], [2.0, -3.82, 31.89], [-4.64, -1.54, 53.58], [-1.98, -6.14, 52.94], [0.68, -1.54, 50.81], [-4.63, -1.54, 48.77], [-1.98, -6.14, 47.84], [-4.63, -1.54, 45.86], [-1.98, -6.14, 44.93], [0.68, -1.54, 42.88], [-4.63, -1.54, 40.83], [-1.98, -6.14, 39.9], [-4.63, -1.54, 37.91], [-1.98, -6.14, 36.99], [0.69, -1.56, 34.94], [-4.63, -1.57, 32.78], [-2.04, -6.17, 32.21]], "largest_force_eV_per_A": 0.038}, "notes_on_the_results": {"warnings": ["Alone, the slab of RbTmS₂ has states deep in its gap, as a face that isn't fully reconstructed does. Its bare levels, the dipole and the work may therefore be far from a real surface's, and so may the line-up where the crystals hardly bond."]}, "run_times": ["structure search with the learned potential PET-MAD and D3 (93 atoms): 120 s on 16 vCPUs (Intel Xeon).", "r²SCAN+rVV10 potentials and edges of a bulk crystal in our DFT code, 2 runs (4 to 5 atoms): 6 s each on 16 vCPUs (AMD EPYC).", "HSE06 band edges of a bulk crystal in our DFT code (4 atoms): 45 s on 16 vCPUs (AMD EPYC).", "HSE06 band edges of a bulk crystal in our DFT code (5 atoms): 12 s on 16 vCPUs (AMD EPYC).", "r²SCAN+rVV10 relaxation of a slab in our DFT code, 3 runs (45 to 93 atoms): 32 to 472 s each on 16 vCPUs (Intel Xeon).", "r²SCAN+rVV10 single point of a slab in our DFT code, 3 runs (45 to 93 atoms): 37 to 386 s each on 16 vCPUs (AMD EPYC, Intel Xeon)."]}